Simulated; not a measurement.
{"formula": "FrK3I4", "space_group": "P2/c", "property": "orbital make-up of the electronic states", "method": {"name": "r²SCAN+rVV10, with Löwdin's projections of the states", "program": "our DFT code", "known_error": "In our tests on 61 crystals, our DFT code and VASP agreed within 0.05 eV on a centre and 1 point on a share nine times in ten, but another choice of orbitals often changes a share by 10 to 60% of itself, and typically moves a centre by 0.1 eV, or by 0.3 for an early metal's d and 0.7 for a metal's p."}, "notes": ["Our DFT code projects the states on free atoms' orbitals, made orthogonal by Löwdin's method, and our own script averages over energy, so counts and shares are approximate.", "A shell's centre is the mean energy of the middle 80% of its filled states, over all its element's atoms, and its marks are the means around their 10% and 90% points. Its count includes its share of the bonds, so a formally empty shell has one too.", "Energies are from the valence-band top, and states are counted down to −17 eV. A shell may have gaps between its marks, so its centre is a mean and needn't be a level. Weight in a distant band can pull a mark far out, and the centre too.", "The shares of the highest filled and the lowest empty state are means over any states that are degenerate with them. Those within 0.3 eV can differ, since a flatter band nearby can outweigh that state.", "These states are calculated without spin–orbit coupling, which would split I 5p.", "The remaining notes are on the crystal's structure and ground state.", "Nearly all the compounds of Fr from which the hull is built are copies of like elements' compounds, so a missing competing phase is likelier than usual.", "The gap of a halide in r²SCAN+rVV10 is typically 25 to 35% too narrow, by our tests.", "With spin–orbit coupling a gap in r²SCAN+rVV10 is usually too narrow, so it needn't be nearer the real one than the gap without."], "caution": "Some of these results are doubtful; see the notes after them.", "structure": {"cell": {"a": 8.881, "b": 10.255, "c": 8.821, "beta": 109.56}, "sites": [["Fr", "2e", 0, 0.1228, 0.25], ["K", "2e", 0, 0.6202, 0.25], ["K", "2f", 0.5, 0.3802, 0.25], ["K", "2f", 0.5, 0.8723, 0.25], ["I", "4g", 0.2561, 0.3855, 0.5125], ["I", "4g", 0.2757, 0.1401, 0.9993]], "relaxed_in": "r²SCAN+rVV10", "starting_structure": "a guess, made by putting other elements into another crystal's structure, with its cell estimated from like compounds, by learned potentials and a fit to DFT's volumes"}, "values": {"filled_shells": {"K 3p": {"electrons_per_atom": 6.0, "centre_eV": -12.34, "lower_mark_eV": -12.4, "upper_mark_eV": -12.2}, "I 5p": {"electrons_per_atom": 5.7, "centre_eV": -0.5, "lower_mark_eV": -1.0, "upper_mark_eV": -0.2}}, "shares_within_0.3_eV_of_the_valence_band_top_percent": {"I 5p": 97, "the rest": 3}, "shares_within_0.3_eV_of_the_conduction_band_bottom_percent": {"I 5p": 3, "the rest": 97}, "shares_of_the_highest_filled_state_percent": {"I 5p": 99, "the rest": 1}, "shares_of_the_lowest_empty_state_percent": {"the rest": 100}}, "ground_state": {"method": "r²SCAN+rVV10", "program": "our DFT code", "energy_above_hull_meV_per_atom": 30, "magnetic_order": "none"}, "notes_on_the_results": {"notes": ["The highest energy at which K 3p holds most of the states is −12.16 eV, and the next band begins 1.35 eV above that.", "The rest of the states lies in shells that aren't named, such as most elements' outer s, or in no orbital, as between the atoms. At the conduction-band bottom it is so large that the named shells are a poor description. Most metals' empty p shells aren't projected on, so their neighbours' counts and shares take in part of that weight."]}, "run_times": {"this_property": ["Our DFT code, r²SCAN+rVV10 single point with density of states (16 atoms, 3×3×3 k-mesh, 294-point k-mesh for the density of states): 1.9 min on 16 vCPUs (Intel Xeon)."]}}